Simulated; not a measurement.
{"series": "Co clusters on bare β-Si₃N₄(0001)", "what_changes": "the number of atoms", "about": "These values are gathered from the members' own records, and the series may have further members that aren't given here. A pair of members is compared in the methods that have both. The methods disagree on it if two put it in opposite orders, each by more than any stated margin, and it's otherwise too close to tell if one is within that margin. Signs are counted likewise. A percentage is null where the mean size is within the margin. Agreement between methods doesn't show that they're right.", "quantities": [{"quantity": "binding of the last atom, against a lone adatom, in eV", "methods_and_checks": ["Slab DFT in our DFT code, on the lowest flat and heaped clusters that a search with learned potentials and DFT found. Each semilocal method relaxed those, and any hybrid's or VASP's values are single points. A positive binding is a gain. One that breaks or much stretches a bond of the slab counts as reacted, and is used only where no other was found, or where most clusters react. A cluster is heaped if an atom sits on top of others, or stands over 1.2 Å above one and clearly further from the slab, so an upright one counts. Any other is called flat, and can be tilted, puckered or even three-dimensional. Either may be a saddle. This method missed our own marks against measurements. In r²SCAN+rVV10, dimers' binding on metals had a median error of 47% (0.09 eV; always guessing the measured median gives 34%), too strong in 6 of 14, with the right sign in 10 of 11 changes over 0.1 eV. Lone atoms' binding, nearly all on metals, had a median error of 26% (0.53 eV; always guessing the measured median gives 15%), too strong in 21 of 26, with the right sign in 48 of 62 changes over 0.1 eV. Whether the flat cluster of six is the lower gave the observed wetting in 50 of 59 pairs, and wrongly said 'wets' in 9 and 'does not wet' in 0, while guessing that metals alone are wetted gets 50. No nitride, silica or passivated face was among these. The search can miss a form's lowest cluster, and the slab, its mesh or a sheet's cell can be too small. A search of twice the effort from another seed, on 25 random pairs whose surface mostly stays intact, ended over 0.1 eV lower for 8 of 129 structures and as much higher for 1 (by at most 1.2 eV, or 11% of that one's binding against free atoms). It found 6 forms that the first hadn't, and missed 3. With a denser mesh (and a metal one layer thicker) or a wider sheet, the binding per atom of 12 clusters of four against free atoms moved by at most 0.09 eV (2%). Heaped less flat moved by at most 0.11 eV (10% of its mean size), but for one case whose new search missed the lowest heap, by 2.0 eV."], "members": [{"member": "2 atoms", "r²SCAN+rVV10": -0.39, "PBEsol": -0.02, "rev-vdW-DF2": 0.03, "HSE06+D3(BJ)": -0.55}, {"member": "3 atoms", "note": "Its own record lists doubts.", "r²SCAN+rVV10": 0.26, "PBEsol": 0.33, "rev-vdW-DF2": 0.38}, {"member": "4 atoms", "note": "Its heaped form reaches 1.4 Å deeper than the flat one, into the surface or a hollow of it, and so isn't a mound on top. Its own record lists doubts.", "r²SCAN+rVV10": 0.03, "PBEsol": -0.04, "rev-vdW-DF2": -0.08}, {"member": "5 atoms", "note": "Its heaped form reaches 1.3 Å deeper than the flat one, into the surface or a hollow of it, and so isn't a mound on top. Its own record lists doubts.", "r²SCAN+rVV10": -0.61, "PBEsol": -0.66, "rev-vdW-DF2": -0.49}, {"member": "6 atoms", "note": "Its heaped form reaches 1.3 Å deeper than the flat one, into the surface or a hollow of it, and so isn't a mound on top. Its own record lists doubts.", "r²SCAN+rVV10": -0.1, "PBEsol": 0.15, "rev-vdW-DF2": 0.2}], "agreement": {"margin": 0.05, "all methods": {"on_each_member's_sign": {"agree": 2, "disagree": 1, "too_close_to_tell": 2}, "on_each_pair's_order": {"agree": 8, "disagree": 2}}, "PBEsol against r²SCAN+rVV10": {"on_each_member's_sign": {"agree": 2, "disagree": 1, "too_close_to_tell": 2}, "on_each_pair's_order": {"agree": 8, "disagree": 1, "too_close_to_tell": 1}, "mean_difference": 0.114, "mean_absolute_difference_as_percent_of_the_mean_size": 58.3, "mean_absolute_difference_in_changes_between_members_as_percent_of_their_mean_size": 54.6}, "rev-vdW-DF2 against r²SCAN+rVV10": {"on_each_member's_sign": {"agree": 2, "disagree": 1, "too_close_to_tell": 2}, "on_each_pair's_order": {"agree": 8, "disagree": 2}, "mean_difference": 0.17, "mean_absolute_difference_as_percent_of_the_mean_size": 77.0, "mean_absolute_difference_in_changes_between_members_as_percent_of_their_mean_size": 57.4}}}, {"quantity": "energy per atom over the bulk metal, in eV", "methods_and_checks": ["Slab DFT in our DFT code, on the lowest flat and heaped clusters that a search with learned potentials and DFT found. Each semilocal method relaxed those, and any hybrid's or VASP's values are single points. A positive binding is a gain. One that breaks or much stretches a bond of the slab counts as reacted, and is used only where no other was found, or where most clusters react. A cluster is heaped if an atom sits on top of others, or stands over 1.2 Å above one and clearly further from the slab, so an upright one counts. Any other is called flat, and can be tilted, puckered or even three-dimensional. Either may be a saddle. This method missed our own marks against measurements. In r²SCAN+rVV10, dimers' binding on metals had a median error of 47% (0.09 eV; always guessing the measured median gives 34%), too strong in 6 of 14, with the right sign in 10 of 11 changes over 0.1 eV. Lone atoms' binding, nearly all on metals, had a median error of 26% (0.53 eV; always guessing the measured median gives 15%), too strong in 21 of 26, with the right sign in 48 of 62 changes over 0.1 eV. Whether the flat cluster of six is the lower gave the observed wetting in 50 of 59 pairs, and wrongly said 'wets' in 9 and 'does not wet' in 0, while guessing that metals alone are wetted gets 50. No nitride, silica or passivated face was among these. The search can miss a form's lowest cluster, and the slab, its mesh or a sheet's cell can be too small. A search of twice the effort from another seed, on 25 random pairs whose surface mostly stays intact, ended over 0.1 eV lower for 8 of 129 structures and as much higher for 1 (by at most 1.2 eV, or 11% of that one's binding against free atoms). It found 6 forms that the first hadn't, and missed 3. With a denser mesh (and a metal one layer thicker) or a wider sheet, the binding per atom of 12 clusters of four against free atoms moved by at most 0.09 eV (2%). Heaped less flat moved by at most 0.11 eV (10% of its mean size), but for one case whose new search missed the lowest heap, by 2.0 eV."], "members": [{"member": "2 atoms", "r²SCAN+rVV10": 0.5, "PBEsol": 0.71, "rev-vdW-DF2": 0.63}, {"member": "3 atoms", "note": "Its own record lists doubts.", "r²SCAN+rVV10": 0.35, "PBEsol": 0.6, "rev-vdW-DF2": 0.51}, {"member": "4 atoms", "note": "Its heaped form reaches 1.4 Å deeper than the flat one, into the surface or a hollow of it, and so isn't a mound on top. Its own record lists doubts.", "r²SCAN+rVV10": 0.33, "PBEsol": 0.63, "rev-vdW-DF2": 0.56}, {"member": "5 atoms", "note": "Its heaped form reaches 1.3 Å deeper than the flat one, into the surface or a hollow of it, and so isn't a mound on top. Its own record lists doubts.", "r²SCAN+rVV10": 0.45, "PBEsol": 0.78, "rev-vdW-DF2": 0.68}, {"member": "6 atoms", "note": "Its heaped form reaches 1.3 Å deeper than the flat one, into the surface or a hollow of it, and so isn't a mound on top. Its own record lists doubts.", "r²SCAN+rVV10": 0.44, "PBEsol": 0.74, "rev-vdW-DF2": 0.64}], "agreement": {"margin": 0.04, "all methods": {"on_each_member's_sign": {"agree": 5, "disagree": 0}, "on_each_pair's_order": {"agree": 6, "disagree": 1, "too_close_to_tell": 3}}, "PBEsol against r²SCAN+rVV10": {"on_each_member's_sign": {"agree": 5, "disagree": 0}, "on_each_pair's_order": {"agree": 6, "disagree": 1, "too_close_to_tell": 3}, "mean_difference": 0.278, "mean_absolute_difference_as_percent_of_the_mean_size": 67.1, "mean_absolute_difference_in_changes_between_members_as_percent_of_their_mean_size": 65.9}, "rev-vdW-DF2 against r²SCAN+rVV10": {"on_each_member's_sign": {"agree": 5, "disagree": 0}, "on_each_pair's_order": {"agree": 6, "disagree": 1, "too_close_to_tell": 3}, "mean_difference": 0.19, "mean_absolute_difference_as_percent_of_the_mean_size": 45.9, "mean_absolute_difference_in_changes_between_members_as_percent_of_their_mean_size": 61.4}}}, {"quantity": "heaped less flat, for the whole cluster (positive if flat is lower), in eV", "methods_and_checks": ["Slab DFT in our DFT code, on the lowest flat and heaped clusters that a search with learned potentials and DFT found. Each semilocal method relaxed those, and any hybrid's or VASP's values are single points. A positive binding is a gain. One that breaks or much stretches a bond of the slab counts as reacted, and is used only where no other was found, or where most clusters react. A cluster is heaped if an atom sits on top of others, or stands over 1.2 Å above one and clearly further from the slab, so an upright one counts. Any other is called flat, and can be tilted, puckered or even three-dimensional. Either may be a saddle. This method missed our own marks against measurements. In r²SCAN+rVV10, dimers' binding on metals had a median error of 47% (0.09 eV; always guessing the measured median gives 34%), too strong in 6 of 14, with the right sign in 10 of 11 changes over 0.1 eV. Lone atoms' binding, nearly all on metals, had a median error of 26% (0.53 eV; always guessing the measured median gives 15%), too strong in 21 of 26, with the right sign in 48 of 62 changes over 0.1 eV. Whether the flat cluster of six is the lower gave the observed wetting in 50 of 59 pairs, and wrongly said 'wets' in 9 and 'does not wet' in 0, while guessing that metals alone are wetted gets 50. No nitride, silica or passivated face was among these. The search can miss a form's lowest cluster, and the slab, its mesh or a sheet's cell can be too small. A search of twice the effort from another seed, on 25 random pairs whose surface mostly stays intact, ended over 0.1 eV lower for 8 of 129 structures and as much higher for 1 (by at most 1.2 eV, or 11% of that one's binding against free atoms). It found 6 forms that the first hadn't, and missed 3. With a denser mesh (and a metal one layer thicker) or a wider sheet, the binding per atom of 12 clusters of four against free atoms moved by at most 0.09 eV (2%). Heaped less flat moved by at most 0.11 eV (10% of its mean size), but for one case whose new search missed the lowest heap, by 2.0 eV."], "members": [{"member": "4 atoms", "note": "Its heaped form reaches 1.4 Å deeper than the flat one, into the surface or a hollow of it, and so isn't a mound on top. Its own record lists doubts.", "r²SCAN+rVV10": 0.32, "PBEsol": 0.35, "rev-vdW-DF2": 0.39, "HSE06+D3(BJ)": 0.16}, {"member": "5 atoms", "note": "Its heaped form reaches 1.3 Å deeper than the flat one, into the surface or a hollow of it, and so isn't a mound on top. Its own record lists doubts.", "r²SCAN+rVV10": 0.33, "PBEsol": 0.18, "rev-vdW-DF2": 0.29}, {"member": "6 atoms", "note": "Its heaped form reaches 1.3 Å deeper than the flat one, into the surface or a hollow of it, and so isn't a mound on top. Its own record lists doubts.", "r²SCAN+rVV10": 1.01, "PBEsol": 0.85, "rev-vdW-DF2": 0.99, "HSE06+D3(BJ)": 1.28}], "agreement": {"margin": 0.05, "all methods": {"on_each_member's_sign": {"agree": 3, "disagree": 0}, "on_each_pair's_order": {"agree": 2, "disagree": 0, "too_close_to_tell": 1}}, "PBEsol against r²SCAN+rVV10": {"on_each_member's_sign": {"agree": 3, "disagree": 0}, "on_each_pair's_order": {"agree": 2, "disagree": 0, "too_close_to_tell": 1}, "mean_difference": -0.0933, "mean_absolute_difference_as_percent_of_the_mean_size": 20.5, "mean_absolute_difference_in_changes_between_members_as_percent_of_their_mean_size": 27.5}, "rev-vdW-DF2 against r²SCAN+rVV10": {"on_each_member's_sign": {"agree": 3, "disagree": 0}, "on_each_pair's_order": {"agree": 2, "disagree": 0, "too_close_to_tell": 1}, "mean_difference": 0.00333, "mean_absolute_difference_as_percent_of_the_mean_size": 7.8, "mean_absolute_difference_in_changes_between_members_as_percent_of_their_mean_size": 15.9}, "HSE06+D3(BJ) against r²SCAN+rVV10": {"on_each_member's_sign": {"agree": 2, "disagree": 0}, "on_each_pair's_order": {"agree": 1, "disagree": 0}, "mean_difference": 0.055, "mean_absolute_difference_as_percent_of_the_mean_size": 32.3, "mean_absolute_difference_in_changes_between_members_as_percent_of_their_mean_size": 62.3}}}]}